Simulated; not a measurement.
{"formula": "Pd2AgSi4", "space_group": "R-3m", "property": "plasma frequency and Fermi velocity", "method": {"name": "r²SCAN", "program": "The DFT code and BoltzTraP2 26.3.1", "known_error": "In our tests on 28 metals, its plasma frequencies missed the measured ones by 13% in the median and were mostly too high, most of all in the magnets Fe and FeSn, at 1.7 and 2.6 times the measured."}, "notes": ["BoltzTraP2 interpolated the bands from 264 irreducible k-points. The sums over the Fermi surface are at 300 K, without spin–orbit coupling. The plasma frequency is Drude's, unscreened. All electrons are taken to have one mean free path λ, which isn't calculated. Correlations that make electrons heavier are left out."], "values": {"plasma_frequency_eV": 5.48, "rms_fermi_velocity_1e5_m_per_s": 7.51, "resistivity_times_mean_free_path_1e-16_ohm_m2": 13.9, "lowest_plasma_frequency_eV": 3.63, "highest_plasma_frequency_eV": 6.2, "resistivity_times_mean_free_path_along_best_axis_1e-16_ohm_m2": 11.0, "resistivity_times_mean_free_path_along_worst_axis_1e-16_ohm_m2": 29.3}, "structure": {"cell": {"a": 3.949, "c": 25.867}, "sites": [["Pd", "6c", 0, 0, 0.1034], ["Ag", "3a", 0, 0, 0], ["Si", "6c", 0, 0, 0.1977], ["Si", "6c", 0, 0, 0.3966]], "relaxed_in": "r²SCAN", "starting_structure": "a guess, made by putting other elements into a known structure and scaling its cell"}, "ground_state": {"method": "r²SCAN", "program": "dft", "energy_above_hull_meV_per_atom": 223, "magnetic_order": "none"}, "notes_on_the_results": {"notes": ["The plasma frequency is 6.20 eV in the ab plane and 3.63 along c, with a root mean square of 5.48. On their own k-mesh, these sums have 0.34 states per eV and atom at the Fermi level.", "The resistivity times λ is 11.0 × 10⁻¹⁶ Ω m² in the ab plane and 29.3 along c, with a harmonic mean of 13.9."]}, "run_times": {"this_property": ["r²SCAN single point with band energies (7 atoms, 400 k-points, bands at 80 k-points): 10 s on 4 vCPUs (AMD EPYC).", "r²SCAN single point with band energies, 2 runs (7 atoms, 400 k-points): 7 s (bands at 264 k-points) and 8 s (bands at 320 k-points) on 16 vCPUs (AMD EPYC).", "BoltzTraP2, band interpolation and Boltzmann transport, 2 runs (7 atoms, 6 bands): 11 s (264 irreducible k-points) and 13 s (80 irreducible k-points) on 4 vCPUs (AMD EPYC).", "Together these used 6.3 vCPU-minutes."]}}